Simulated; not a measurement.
{"subject": "Segregation of Cl to the Σ3 (111)[1-10] symmetric tilt boundary of Rh (fcc)", "series": ["Guests at the Σ3 (111)[1-10] symmetric tilt boundary of Rh (fcc), in which the guest changes", "Cl at the grain boundaries of Rh (fcc), in which the boundary changes", "Cl at the Σ3 (111)[1-10] symmetric tilt boundary of fcc metals, in which the host changes"], "method": "Plane-wave PAW r²SCAN, at a cutoff of 450 eV, with no spin–orbit coupling, zero-point energy or entropy. The periodic cell has 144 sites and one guest for every 0.75 nm² of the boundary, 9.3 Å from its images. Its size is fixed, and its second boundary, whose atoms are held, is 13.2 Å away. The learned potential PET-MAD proposed forms at the boundary from 33 starts. r²SCAN relaxed 4 of those forms, mostly the likeliest to be lowest. The perfect crystal, in a cell of 108 sites, was searched likewise. The starts had the guest both on sites and in holes, and an atom that it replaces goes to the perfect crystal. A guest beside a vacancy wasn't tried, and a large one may lie lower there. Relaxations ran to 0.015 eV/Å, looser than the program's default, on 6 k-points with a Gaussian smearing of 0.25 eV. Each energy is a single point on 30 k-points, at a smearing of 0.15 eV, with a search for lower electronic states, extrapolated to no smearing. In those the program solves a few k-points and interpolates to the rest, which isn't its default, and the search's trials take a coarser mesh. The other cells' meshes are about as dense. The other methods are such single points on r²SCAN's lowest structures, scaled to their own volume of Rh: PBEsol (390 eV, lengths × 0.9943) and RPBE (390 eV, lengths × 1.0142). Neighbours are an element's atoms up to 1.25 times as far as its nearest. A segregation energy is a form's energy less that of the guest's lowest form in the perfect crystal, so a negative one means that the boundary binds it. Whether the guest would dissolve or precipitate isn't tested.", "known_errors": "In our tests on 14 cases in metals, twice the area moved the lowest segregation energy by 0.04 eV on average (6% of the mean size, and at most 0.20 eV), and the change in the work of separation by 0.05 eV on average (5% of the mean size, and at most 0.39 eV). Harder searches on other potentials found a form over 0.05 eV lower, in the bulk or at the boundary, in none of 40 random cases, and on the faces in 1 of 40.", "lab_check": "This sort missed its lab check, of segregation energies in metals. Differences between guests' enthalpies in one metal were off by 0.43 eV, or 139% of their measured size. The median of three of our higher-energy boundaries stood for a polycrystal. Ours is the lowest site's energy at 0 K, while a measurement is made hot, and averages over many sites.", "clean_boundary": {"method": "r²SCAN", "crystal": "fcc", "sigma": 3, "disorientation_deg": 60.0, "energy_J_m2": 0.133, "excess_volume_A": 0.0, "work_of_separation_J_m2": 4.39, "roomiest_hole_radius_A": 1.9, "roomiest_hole_radius_in_the_bulk_A": 1.9, "repeat_in_coincidence_cells": 1, "found_by": "A search of 3,485 trials on interatomic potentials, ranked by the learned PET-MAD, varied the grains' slide, the boundary's number of atoms and its repeat, at the crystal's composition. r²SCAN relaxed the lowest candidates, and this is the lowest of those that ended soundly, or the simplest that ties with it."}, "in_the_perfect_crystal": [{"form": "in place of Rh", "r²SCAN": {"site_without_the_guest": {"neighbours": "12 Rh at a mean 2.69 Å", "Voronoi_volume_A3": 13.7}, "guest_off_that_site_A": 0.48, "guest_to_neighbours_A": {"Rh": [2.37, 2.37, 2.41, 2.74, 2.74, 2.78, 2.78, 2.82, 2.82]}, "guest_Voronoi_volume_A3": 14.3, "largest_move_of_the_host_A": 0.08, "guest_Bader_charge_e": -0.4}}], "at_the_boundary": [{"form": "in place of Rh, on the plane", "such_places_per_nm2": 15.99, "r²SCAN": {"site_without_the_guest": {"neighbours": "12 Rh at a mean 2.69 Å", "Voronoi_volume_A3": 13.8}, "guest_off_that_site_A": 0.49, "guest_to_neighbours_A": {"Rh": [2.35, 2.35, 2.49, 2.5, 2.77, 2.77, 2.9, 2.9, 2.92, 2.92]}, "guest_Voronoi_volume_A3": 14.2, "largest_move_of_the_host_A": 0.08, "guest_Bader_charge_e": -0.4, "segregation_energy_eV": -0.12}}, {"form": "in place of Rh, 2.2 Å from the plane", "such_places_per_nm2": 31.98, "r²SCAN": {"site_without_the_guest": {"neighbours": "12 Rh at a mean 2.69 Å", "Voronoi_volume_A3": 13.7}, "guest_off_that_site_A": 0.48, "guest_to_neighbours_A": {"Rh": [2.38, 2.38, 2.38, 2.76, 2.76, 2.77, 2.77, 2.77, 2.78]}, "guest_Voronoi_volume_A3": 14.2, "largest_move_of_the_host_A": 0.08, "guest_Bader_charge_e": -0.4, "segregation_energy_eV": -0.05}}], "lowest_form": {"segregation_energy_eV": {"r²SCAN": -0.12, "PBEsol": -0.11, "RPBE": -0.1}, "agreement": "The methods agree on the sign. In r²SCAN, PBEsol and RPBE the boundary binds the guest. They span 0.02 eV, or 17% of the largest."}, "cohesion": {"method": "The cell is parted at the weakest cut that was found for the clean boundary (others may be as weak) by 13 Å of vacuum, with a dipole correction, and relaxed. The change in the work of separation is the guest's energy on the faces less that in its lowest form at the boundary (Rice and Wang's measure), so a positive one strengthens it and a negative one embrittles it. This is ideal brittle parting, with no plasticity, and it matters only as far as the guest gathers there. r²SCAN relaxed 5 of the potential's forms on the faces.", "lab_check": "This sort passed its lab check, of the sign of a guest's effect on cohesion in metals. Most of those measurements are loose, and the size of the change is unchecked.", "doubts": ["Some of these results are doubtful; see the notes after them."], "with_the_guest_in_its_lowest_form_on_or_just_under_either_face": {"form": "added, 1.9 Å beyond the outermost plane of a face", "r²SCAN": {"guest_to_neighbours_A": {"Rh": [2.43, 2.43, 2.43]}, "largest_move_of_the_host_A": 0.06, "guest_Bader_charge_e": -0.42, "change_in_work_function_eV": -0.01, "segregation_energy_eV": -4.99}, "change_in_work_of_separation_eV_per_guest": {"r²SCAN": -4.87, "PBEsol": -4.79, "RPBE": -4.64}, "at_this_coverage": {"r²SCAN": {"J_m2": -1.04, "percent_of_the_clean_work": -23.7}}, "agreement": "The methods agree on the sign. In r²SCAN, PBEsol and RPBE it lowers the work of separation of the boundary. They span 0.23 eV, or 5% of the largest."}, "with_the_guest_left_where_that_cut_finds_it": {"form": "1.9 Å beyond the outermost plane of a face, with one Rh site left empty 2.6 Å away", "r²SCAN": {"site_without_the_guest": {"neighbours": "9 Rh at a mean 2.68 Å"}, "guest_off_that_site_A": 2.61, "guest_to_neighbours_A": {"Rh": [2.35, 2.35]}, "largest_move_of_the_host_A": 0.05, "guest_Bader_charge_e": -0.43, "change_in_work_function_eV": 0.08, "segregation_energy_eV": -3.75}, "change_in_work_of_separation_eV_per_guest": {"r²SCAN": -3.63, "PBEsol": -3.37, "RPBE": -3.59}, "at_this_coverage": {"r²SCAN": {"J_m2": -0.77, "percent_of_the_clean_work": -17.6}}, "agreement": "The methods agree on the sign. In r²SCAN, PBEsol and RPBE it lowers the work of this parting, which isn't the easiest. They span 0.26 eV, or 7% of the largest."}, "notes_on_the_results": {"doubts": ["In r²SCAN, on the faces, the cell without the guest is magnetic, which may be an artefact."]}}, "structure": {"about": "The lowest form at the boundary, relaxed in r²SCAN, in Å, from the guest outwards. The boundary is normal to z.", "cell": [[8.062, 4.655, 0.0], [-8.062, 4.655, 0.0], [0.0, 0.0, 26.337]], "atoms": "Cl 0.00 0.00 0.00; Rh 0.94 2.16 0.01; Rh 2.34 -0.27 0.01; Rh 0.92 0.53 -2.25; Rh 0.91 0.53 2.27; Rh -1.80 2.10 0.01; Rh 0.92 -2.61 0.01; Rh -1.80 0.53 -2.21; Rh -0.44 -1.83 -2.21; Rh -1.80 0.53 2.24; Rh -0.44 -1.83 2.24; Rh -3.14 -0.26 0.01; Rh -1.80 -2.59 0.01; Rh -0.44 2.85 -2.19; Rh 2.25 -1.81 -2.19; Rh -0.44 2.85 2.22; Rh 2.25 -1.81 2.22; Rh 3.62 2.09 0.01; Rh -3.10 -1.79 -2.18; Rh -3.10 -1.79 2.21; Rh 2.27 2.86 -2.20; Rh 3.61 0.53 -2.20; Rh 2.27 2.86 2.23; Rh 3.61 0.53 2.23; Rh -0.43 1.30 -4.39; Rh 0.91 -1.03 -4.39; Rh -0.43 1.30 4.41; Rh 0.91 -1.03 4.41; Rh -1.77 -1.03 -4.38; Rh -1.77 -1.03 4.41; Rh -4.44 2.08 0.01; Rh 4.95 -0.25 0.01; Rh -4.46 0.53 -2.19; Rh -4.46 0.53 2.22; Rh 2.26 1.30 -4.39; Rh 2.26 1.30 4.41; Rh -3.12 1.30 -4.39; Rh -0.43 -3.36 -4.39; Rh -3.13 1.30 4.42; Rh -0.43 -3.36 4.42; Rh 4.94 -1.80 -2.20; Rh 4.94 -1.80 2.23; Rh 0.91 3.62 -4.38; Rh 3.60 -1.02 -4.38; Rh 0.91 3.62 4.41; Rh 3.60 -1.02 4.41; Rh -5.81 -0.25 0.01; Rh -1.78 3.63 -4.38; Rh -1.78 3.63 4.41; Rh -4.46 -1.02 -4.38; Rh -4.46 -1.02 4.41; Rh -0.43 -0.25 -6.58; Rh -0.43 -0.25 6.60; Rh 6.29 0.52 -2.19; Rh 6.29 0.52 2.22; Rh 4.95 1.30 -4.38; Rh 4.95 1.30 4.41; Rh 0.92 2.08 -6.58; Rh 2.26 -0.25 -6.58; Rh 0.92 2.08 6.61; Rh 2.26 -0.25 6.61; Rh -1.77 2.08 -6.58; Rh 0.92 -2.58 -6.58; Rh -1.77 2.08 6.60; Rh 0.92 -2.58 6.60; Rh -3.12 -0.25 -6.58; Rh -1.77 -2.58 -6.58; Rh -3.12 -0.25 6.61; Rh -1.77 -2.58 6.61; Rh -5.81 1.30 -4.38; Rh -5.81 1.30 4.41; Rh -7.15 0.52 -2.20; Rh -7.15 0.52 2.23; Rh 7.65 -0.23 0.01; Rh 3.60 2.08 -6.58; Rh 3.60 2.08 6.60; Rh -4.46 2.08 -6.57; Rh -4.46 2.08 6.60; Rh 4.95 -0.25 -6.58; Rh 4.95 -0.25 6.60; Rh -5.80 -0.25 -6.58; Rh -5.80 -0.25 6.60; Rh 0.92 0.53 -8.77; Rh 0.92 0.53 8.80; Rh -1.77 0.53 -8.77; Rh -0.43 -1.80 -8.77; Rh -1.77 0.53 8.80; Rh -0.43 -1.80 8.80; Rh -0.43 2.85 -8.77; Rh 2.26 -1.80 -8.77; Rh -0.43 2.85 8.80; Rh 2.26 -1.80 8.80; Rh -3.11 -1.80 -8.77; Rh 2.26 2.85 -8.77; Rh 3.60 0.53 -8.77; Rh -3.11 -1.80 8.80; Rh 2.26 2.85 8.80; Rh 3.60 0.53 8.80; Rh -3.12 2.85 -8.77; Rh -3.12 2.86 8.80; Rh -4.46 0.53 -8.77; Rh -4.46 0.53 8.80; Rh 7.63 -0.24 -6.57; Rh 7.63 -0.24 6.60; Rh 6.29 0.53 -8.77; Rh 6.29 0.53 8.80; Rh -0.43 1.30 -10.96; Rh 0.92 -1.02 -10.96; Rh -0.43 1.30 10.98; Rh 0.92 -1.02 10.98; Rh -1.77 -1.03 -10.96; Rh -1.77 -1.03 10.98; Rh 2.26 1.30 -10.96; Rh 2.26 1.30 10.98; Rh -7.15 0.53 -8.77; Rh -7.15 0.53 8.80; Rh -3.11 1.30 -10.96; Rh -0.43 -3.35 -10.96; Rh -3.12 1.30 10.98; Rh -0.43 -3.35 10.98; Rh 0.92 3.63 -10.96; Rh 3.60 -1.02 -10.96; Rh 0.92 3.63 10.98; Rh 3.60 -1.02 10.98; Rh -1.77 3.63 -10.96; Rh -1.77 3.63 10.98; Rh -4.46 -1.02 -10.96; Rh -4.46 -1.02 10.98; Rh 4.95 1.30 -10.96; Rh 4.95 1.30 10.98; Rh -5.80 1.30 -10.96; Rh -5.80 1.30 10.98; Rh -0.43 -0.25 -13.16; Rh 0.92 2.08 -13.16; Rh 2.26 -0.25 -13.16; Rh -1.77 2.08 -13.16; Rh 0.92 -2.58 -13.16; Rh -3.11 -0.25 -13.16; Rh -1.77 -2.58 -13.16; Rh 3.61 2.08 -13.16; Rh -0.43 4.41 -13.16; Rh -4.46 2.08 -13.16; Rh 4.95 -0.25 -13.16; Rh -5.80 -0.25 -13.16"}, "run_times": ["relaxations with the learned potential PET-MAD, which propose the guest's sites, 3 runs (108 to 144 atoms): 111 to 193 s each on 16 vCPUs (AMD EPYC).", "r²SCAN relaxation, 10 runs (108 to 145 atoms): 100 to 627 s each on 8 vCPUs (AMD EPYC, Intel Xeon).", "r²SCAN single point, with a search for lower electronic states, in the DFT code, 5 runs (108 to 145 atoms): 33 to 189 s each on one H200.", "r²SCAN single point, with a search for lower electronic states, in the DFT code, 2 runs (108 to 144 atoms): 35 to 61 s each on one H100.", "PBEsol stresses of the perfect crystal, for its lattice, in the DFT code (1 atoms): 6 s on 16 vCPUs (AMD EPYC).", "PBEsol single point, with a search for lower electronic states, in the DFT code, 5 runs (108 to 145 atoms): 20 to 51 s each on one H200.", "RPBE stresses of the perfect crystal, for its lattice, in the DFT code (1 atoms): 5 s on 16 vCPUs (AMD EPYC).", "RPBE single point, with a search for lower electronic states, in the DFT code (108 atoms): 22 s on one H100.", "RPBE single point, with a search for lower electronic states, in the DFT code, 4 runs (108 to 145 atoms): 19 to 51 s each on one H200.", "r²SCAN single point, with a search for lower electronic states, in the DFT code, 2 runs (144 atoms): 1,327 to 1,498 s each on 16 vCPUs (AMD EPYC).", "PBEsol single point, with a search for lower electronic states, in the DFT code, 2 runs (144 atoms): 661 to 679 s each on 16 vCPUs (AMD EPYC).", "RPBE single point, with a search for lower electronic states, in the DFT code, 2 runs (144 atoms): 671 to 848 s each on 16 vCPUs (AMD EPYC, Intel Xeon).", "r²SCAN relaxation, 2 runs (144 atoms): 736 to 1,654 s each on 16 vCPUs (AMD EPYC).", "r²SCAN relaxation, 5 runs (144 to 145 atoms): 29 to 57 s each on one H200."]}